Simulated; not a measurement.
{"formula": "Na3TcN3", "space_group": "P2_1/c", "property": "effective masses", "method": {"name": "r²SCAN without spin–orbit coupling or phonons, as the bare bands' conductivity masses, averaged over each edge's carriers at 300 K", "program": "The DFT code and BoltzTraP2 26.3.1"}, "notes": ["A carrier's mass is the harmonic mean over directions.", "The distance to the next band is the least at one k-point, among the states within 0.1 eV of the edge.", "Coordinates of k are in the reciprocal axes of the conventional cell.", "The remaining notes are on the crystal's structure and ground state.", "The gap in r²SCAN is typically 20 to 30% too narrow, by our tests."], "caution": "Some of these results are doubtful; see the notes after them.", "structure": {"cell": {"a": 6.671, "b": 6.276, "c": 9.958, "beta": 94.87}, "sites": [["Na", "4e", 0.0672, 0.1127, 0.1552], ["Na", "4e", 0.3619, 0.6899, 0.8099], ["Na", "4e", 0.3696, 0.1735, 0.9179], ["Tc", "4e", 0.1612, 0.587, 0.0641], ["N", "4e", 0.1214, 0.067, 0.3933], ["N", "4e", 0.2467, 0.6495, 0.533], ["N", "4e", 0.3151, 0.0532, 0.6857]], "relaxed_in": "r²SCAN", "starting_structure": "a guess, made by putting other elements into another crystal's structure, and relaxing or resizing it with learned potentials"}, "values": {"electron_mass_mₑ": 4.7, "electron_masses_by_direction_mₑ": {"normal to the bc plane": 2.7, "along c": 5.6, "along b": 11}, "electron_density_of_states_mass_mₑ": 5.4, "effective_density_of_conduction_states_at_300_K_per_cm3": 3.1e+20, "conduction_bottom_at": "Γ", "distance_to_the_next_conduction_band_eV": 0.0, "hole_mass_mₑ": 4.4, "hole_masses_by_direction_mₑ": {"normal to the bc plane": 2.8, "along c": 4.2, "along b": 12}, "hole_density_of_states_mass_mₑ": 5.7, "effective_density_of_valence_states_at_300_K_per_cm3": 3.4e+20, "valence_top_at": "zone-boundary point k = (0.5, 0, 0)", "distance_to_the_next_valence_band_eV": 0.0}, "ground_state": {"method": "r²SCAN", "program": "dft", "energy_above_hull_meV_per_atom": 0, "magnetic_order": "none"}, "notes_on_the_results": {"notes": ["The remaining notes are on the crystal's structure and ground state.", "An estimate puts this formula's other structure higher. It rests on a stored DFT result in the DFT code's r²SCAN+rVV10, shifted by a fit to the scale of the DFT code's r²SCAN. Only the shift depends on a structure that a learned potential relaxed."], "on_the_method": {"known_error": "We have no test on bands as narrow as its electrons' and holes', whose masses depend strongly on the functional, and whose real carriers often hop as small polarons."}}, "run_times": {"this_property": ["r²SCAN single point with band energies, 5 runs (28 atoms, 24 k-points): from 10 s (bands at 42 k-points) to 49 s (bands at 320 k-points) on 16 vCPUs (Intel Xeon), summing to 2.5 min.", "r²SCAN single point with band energies (28 atoms, 24 k-points, bands at 1 k-point): 14 s on 4 vCPUs (Intel Xeon).", "BoltzTraP2, band interpolation and Boltzmann transport (28 atoms, 4 bands, 445 irreducible k-points): 3 s on 4 vCPUs (AMD EPYC).", "Together these used 41 vCPU-minutes."]}}